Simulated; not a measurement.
{"property": "wetting of a surface by a metal: the energies of its first pseudomorphic layers", "metal": "Mg", "substrate": "Nb(100)", "series": ["Whole layers on Nb(100), by the metal", "Whole layers of Mg, by the substrate"], "slab": "The slab was cut from the bulk crystal, and its lowest 2 atoms are held. Its cell has 10 atoms.", "method": "Plane-wave PAW DFT, with a dipole correction, a 15×15 k-mesh and 0.15 eV of Gaussian smearing, from which the energies are extrapolated to none. r²SCAN+rVV10 (cutoff 450 eV) chose the structures. PBEsol (420 eV), rev-vdW-DF2 (420 eV) and RPBE (420 eV) relaxed those again wherever they give a value, with no wider search. Each of these has its own lattice constant. In the DFT code each final energy had a search for lower electronic states with collinear spins, which doesn't try every magnetic order. There is no spin–orbit, zero-point or thermal term, and no vibrations were calculated. The free atom is in each method's lowest state, which needn't be the real atom's.", "search": "Each layer has one atom in the face's smallest cell. It was relaxed from each deep hollow of the best stack so far. The stacks of two and three were also built whole on the clean slab, with each layer in either of its two deepest places, and relaxed. Each method then relaxed the best again from a shifted start with no symmetry, while the other places may be saddles. The buried layer began as the first, with its atom and the substrate's top one swapped. The face's smallest cell allows nothing with a longer period, such as a slightly denser or looser layer, a dislocation, a ripple, or an alloy or antiferromagnetic order within a layer, any of which could lie lower. The clean face is unreconstructed too, which favours wetting where the real one reconstructs.", "definitions": "A layer's energy is the best stack's with it less the best without it, for each atom, over the unstrained bulk metal. If the first is negative, a whole layer is lower than large islands on this bare surface, so the metal wets it in equilibrium. If it's positive, this pseudomorphic layer alone doesn't wet.", "known_errors": "This method missed our own mark against measurements. In r²SCAN+rVV10 the first layer's sign gave the observed growth in 29 of 35 pairs, and wrongly said 'wets' in 1 and 'does not wet' in 5, while guessing that metals alone are wetted gets 29. Most of the latter misses are cobalt's. Real growth needn't be in equilibrium, and no nitride or carbide was among those pairs. On twelve of their own faces, metals' layers, which should be zero, were within 0.04 eV of it (about 1% of their cohesive energies). The smallest cell can hold a layer that isn't stable. ", "layers'_energies_over_the_bulk_metal_eV": {"layer 1": {"r²SCAN+rVV10": -0.77, "PBEsol": -0.78, "rev-vdW-DF2": -0.77, "RPBE": -0.64}, "layer 2": {"r²SCAN+rVV10": 0.01, "PBEsol": 0.04, "rev-vdW-DF2": 0.03, "RPBE": 0.04}, "layer 3": {"r²SCAN+rVV10": 0.0, "PBEsol": 0.0, "rev-vdW-DF2": 0.0, "RPBE": 0.0}}, "agreement_on_the_sign": {"layer 1": "all 4 methods agree", "layer 2": "too close to tell, as a value is within 0.04 eV of zero", "layer 3": "too close to tell, as a value is within 0.04 eV of zero"}, "first_layer's_change_of_the_surface_energy_J_per_m2": {"r²SCAN+rVV10": -1.13, "PBEsol": -1.16, "rev-vdW-DF2": -1.14, "RPBE": -0.93}, "first_layer's_binding_against_free_atoms_eV": {"r²SCAN+rVV10": 2.58, "PBEsol": 2.49, "rev-vdW-DF2": 2.14, "RPBE": 1.97}, "first_layer_buried_under_the_substrate's_top_layer_over_lying_on_it_eV": {"r²SCAN+rVV10": 2.18, "PBEsol": 2.34, "rev-vdW-DF2": 2.26, "RPBE": 2.08}, "free_atom's_unpaired_electrons": {"r²SCAN+rVV10": 0.0, "PBEsol": 0.0, "rev-vdW-DF2": 0.0, "RPBE": 0.0}, "bulk_metal_cohesive_energy_eV": {"r²SCAN+rVV10": 1.82, "PBEsol": 1.72, "rev-vdW-DF2": 1.37, "RPBE": 1.33}, "in_r²SCAN+rVV10": {"surface_cell_ang": [[3.294, 0.0], [0.0, 3.294]], "bulk_metal": "hcp, with a = 3.177 Å and c = 5.141 Å", "principal_strains_of_the_layers_percent": {"against fcc (100) at the same volume per atom": [4.0, 4.0]}, "clean_slab": {"work_function_eV": 3.65}, "with 1 layer": {"neighbours_beneath_from_the_first_layer_up": ["4 Nb at 3.00 Å and 1 Nb at 3.40 Å, and straight above Nb at a depth of 3.40 Å"], "bader_charges_from_the_first_layer_up_e": [1.13], "Hirshfeld_moments_from_the_first_layer_up_muB": [0.0], "work_function_eV": 3.4, "atoms_ang": ["Nb 0.000 0.000 2.000", "Nb 1.647 1.647 3.647", "Nb 0.000 0.000 5.250", "Nb 1.647 1.647 6.946", "Nb 0.002 0.002 8.584", "Nb 1.650 1.650 10.240", "Nb 0.004 0.004 11.861", "Nb 1.652 1.652 13.563", "Nb 0.006 0.006 15.185", "Nb 1.653 1.653 16.691", "Mg 3.300 3.300 18.582"]}, "with 2 layers": {"neighbours_beneath_from_the_first_layer_up": ["4 Nb at 3.00 Å and 1 Nb at 3.38 Å, and straight above Nb at a depth of 3.38 Å", "4 Mg at 3.06 Å, and straight above Nb at a depth of 3.87 Å"], "Hirshfeld_moments_from_the_first_layer_up_muB": [0.0, 0.0], "work_function_eV": 3.66, "atoms_ang": ["Nb 0.000 0.000 2.000", "Nb 1.647 1.647 3.647", "Nb 0.001 0.001 5.250", "Nb 1.649 1.649 6.947", "Nb 0.004 0.004 8.588", "Nb 1.652 1.652 10.236", "Nb 0.007 0.007 11.862", "Nb 1.656 1.656 13.560", "Nb 0.010 0.010 15.186", "Nb 1.657 1.657 16.676", "Mg 3.304 3.304 18.564", "Mg 4.950 4.950 20.549"]}, "with 3 layers": {"neighbours_beneath_from_the_first_layer_up": ["4 Nb at 2.99 Å and 1 Nb at 3.37 Å, and straight above Nb at a depth of 3.37 Å", "4 Mg at 3.06 Å, and straight above Nb at a depth of 3.86 Å", "4 Mg at 3.11 Å, and straight above Mg at a depth of 4.05 Å"], "Hirshfeld_moments_from_the_first_layer_up_muB": [0.0, 0.0, 0.0], "work_function_eV": 3.69, "atoms_ang": ["Nb 0.000 0.000 2.000", "Nb 1.647 1.647 3.647", "Nb 0.000 0.000 5.250", "Nb 1.647 1.647 6.947", "Nb 0.002 0.002 8.584", "Nb 1.650 1.650 10.236", "Nb 0.005 0.005 11.860", "Nb 1.653 1.653 13.556", "Nb 0.007 0.007 15.183", "Nb 1.655 1.655 16.668", "Mg 3.302 3.302 18.550", "Mg 4.949 4.949 20.532", "Mg 6.596 6.596 22.596"]}, "with the buried layer": {"top_atoms_ang": ["Nb 1.652 1.652 13.533", "Nb 0.005 0.005 15.040", "Mg 1.652 1.652 16.845", "Nb 3.298 3.298 18.571"]}}, "run_times": ["r²SCAN+rVV10 relaxation of a bulk metal in the DFT code, 2 runs (1 to 2 atoms): 10 to 15 s each on 8 vCPUs (AMD EPYC).", "r²SCAN+rVV10 relaxation of a clean slab (10 atoms): 132 s on 16 vCPUs (AMD EPYC).", "r²SCAN+rVV10 relaxation of whole layers, with the search for lower states, in the DFT code, 16 runs (11 to 13 atoms): 301 to 1,321 s each on 8 vCPUs (AMD EPYC, AMD EPYC 9755, Intel Xeon).", "r²SCAN+rVV10 relaxation of whole layers from a shifted start, with no symmetry, in the DFT code, 8 runs (11 to 13 atoms): 94 to 322 s each on 8 vCPUs (AMD EPYC).", "PBEsol relaxation of a bulk metal in the DFT code, 2 runs (1 to 2 atoms): 7 to 8 s each on 8 vCPUs (AMD EPYC).", "PBEsol relaxation of a clean slab (10 atoms): 10 s on 16 vCPUs (AMD EPYC).", "PBEsol relaxation of whole layers, with the search for lower states, in the DFT code, 4 runs (11 to 13 atoms): 103 to 151 s each on 8 vCPUs (AMD EPYC).", "PBEsol relaxation of whole layers from a shifted start, with no symmetry, in the DFT code, 4 runs (11 to 13 atoms): 78 to 205 s each on 8 vCPUs (AMD EPYC).", "rev-vdW-DF2 relaxation of a bulk metal in the DFT code, 2 runs (1 to 2 atoms): 9 to 13 s each on 8 vCPUs (AMD EPYC).", "rev-vdW-DF2 relaxation of a clean slab (10 atoms): 12 s on 16 vCPUs (AMD EPYC).", "rev-vdW-DF2 relaxation of whole layers, with the search for lower states, in the DFT code, 4 runs (11 to 13 atoms): 104 to 235 s each on 8 vCPUs (AMD EPYC).", "rev-vdW-DF2 relaxation of whole layers from a shifted start, with no symmetry, in the DFT code, 4 runs (11 to 13 atoms): 71 to 139 s each on 8 vCPUs (AMD EPYC).", "RPBE relaxation of a bulk metal in the DFT code, 2 runs (1 to 2 atoms): 7 to 8 s each on 8 vCPUs (AMD EPYC).", "RPBE relaxation of a clean slab (10 atoms): 11 s on 16 vCPUs (AMD EPYC).", "RPBE relaxation of whole layers, with the search for lower states, in the DFT code, 4 runs (11 to 13 atoms): 123 to 206 s each on 8 vCPUs (AMD EPYC).", "RPBE relaxation of whole layers from a shifted start, with no symmetry, in the DFT code, 4 runs (11 to 13 atoms): 49 to 198 s each on 8 vCPUs (AMD EPYC).", "r²SCAN+rVV10 single point of a clean slab, with the search for lower states, in the DFT code (10 atoms): 108 s on 16 vCPUs (AMD EPYC).", "r²SCAN+rVV10 states of a free atom in the DFT code (1 atoms): 36 s on 8 vCPUs (AMD EPYC).", "PBEsol single point of a clean slab, with the search for lower states, in the DFT code (10 atoms): 41 s on 16 vCPUs (AMD EPYC).", "PBEsol states of a free atom in the DFT code (1 atoms): 6 s on 8 vCPUs (AMD EPYC).", "rev-vdW-DF2 single point of a clean slab, with the search for lower states, in the DFT code (10 atoms): 47 s on 16 vCPUs (AMD EPYC).", "rev-vdW-DF2 states of a free atom in the DFT code (1 atoms): 15 s on 8 vCPUs (AMD EPYC).", "RPBE single point of a clean slab, with the search for lower states, in the DFT code (10 atoms): 49 s on 16 vCPUs (AMD EPYC).", "RPBE states of a free atom in the DFT code (1 atoms): 7 s on 8 vCPUs (AMD EPYC)."]}